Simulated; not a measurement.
{"reaction": "CoCl2 + CH4 → CoH(CH3)Cl2", "what": "Oxidative addition in the gas: the metal inserts into the C–H bond of CH4.", "about": "One reaction of two uncharged molecules in the gas. The first is a precursor for atomic layer or chemical vapour deposition, a fragment of one or the product of its earlier exchanges, and the other a co-reactant, etchant, by-product or radical that it may meet. Such reactions run where doses overlap, and are only analogues of those on a surface. The reaction was listed by rule, so the same pair may react faster in another way, and its molecules may never have been made. Each is taken as a monomer, though some, such as BH3 and many of Al's, dimerise. Formulas show which atoms are joined, and no multiple bonds.", "method": {"program": "PySCF 2.15.1, in Gaussian basis sets with density fitting. Elements beyond Kr have scalar-relativistic core potentials, and lighter ones no relativity.", "search": "The learned potential OrbMol-v2 searched each molecule's shapes, conformers and spins. It sought the path from random guesses with the bonds half made, and by drawing the free molecules together, and followed each saddle down on both sides. Isomers of one complex are taken to interconvert freely.", "structures": "The lowest few forms of each molecule and the lowest path's saddles were relaxed in ωB97X-D3(BJ), in def2-TZVP with def2-SVP on C and H. So were that path's intermediates, and the reactants' complex and the deepest one where the potential binds them by over 34 kJ/mol, in one whole spin. That functional also gave the harmonic vibrations (by finite differences), the dipoles, the Mayer bond orders and the Hirshfeld charges, whose free atoms are spherical, spin-restricted Hartree–Fock ones.", "energies": "Single points on those structures in def2-TZVPD, with no counterpoise correction. ωB97M-V is the main method, and each molecule has the spin that is lowest in it. Open shells are unrestricted, and so is a singlet saddle, pair's complex or molecule with a partly filled d shell, where ωB97X-D3(BJ) finds that lower. Those states were tested for stability only in that functional, from which the others start. The d⁰ molecules of Cr, Ru and Os were tested too, unless a doubt says otherwise, but are taken as open shells only where all four functionals prefer that by 8 kJ/mol or more, since exact exchange favours it. Other singlet molecules are restricted and untested. r²SCAN has no exact exchange, and usually puts barriers too low. Spin–orbit coupling is left out, but for the levels of free O, OH and halogen atoms, which are from separate first-order PBE0 runs in our DFT code.", "CCSD(T)": "On restricted Hartree–Fock orbitals with a frozen core, in def2-TZVPP, plus MP2's change on going to def2-QZVPP. It isn't extrapolated to a complete basis. Transition metals' outer s and p shells, and the d shells of Ga to Br and In to I, are correlated in these valence bases with no counterpoise correction, which overbinds their saddles and complexes (by up to 26 kJ/mol, or 39%, in a few tests in MP2).", "thermal_terms": "Ideal gases at 1 bar, of rigid rotors with unscaled harmonic vibrations, each in one conformer. The entropy of modes under about 100 cm⁻¹ is damped by Grimme's formula. All the methods share these terms.", "rates": "Transition-state theory from the free reactants over each saddle, with Eckart's tunnelling. That is in series with their meeting, as hard spheres 5 Å across, and with the products' parting, by detailed balance with such a meeting (or for a single product, with its falling apart at kT/h). They're forward rates, in the limit of high pressure, with any complex in a steady state. An error of 10 kJ/mol changes one eightfold at 300 °C. The shared entropies' error can be tenfold too, and isn't in the spread."}, "known_errors": ["Against measurements on small molecules, ωB97M-V missed three of our five marks. Its reaction enthalpies are off by 7 kJ/mol on average (8%) in 27 cases with no transition metal, which passed, and by 20 (24%) in 14 with one, which missed. Its 16 rates of abstraction are off threefold on average, which passed. Its 12 other rates are off twentyfold, and their changes between like cases by 106%, which missed. The worst are its only two of transition metals: Ti(NMe2)4 with NH3 is ten million times too slow, for no known reason, and Fe(CO)4 with H2, which changes spin, 20,000 times too fast. Its 20 activation energies are off by 7 kJ/mol (42%), which missed. In that order CCSD(T), which lacks that Ti case, is off by 6%, 16%, elevenfold, eightfold and 21%. Four more cases have no calculated rate. Nearly all the rates are of silanes and germanes, and none is of Mo, W, Ru, Rh or Ir, nor of an exchange between centres, a silylation, an addition to an oxo or a transfer of O.", "In 47 random cases with a rate, most of them small, a separate search from other random starts gave one over ten times higher in 1 (2%), by 300,000 times, and over ten times lower in 2.", "DFT refines only the potential's lowest saddle for a stage, unless that fails. "], "molecules": {"CoCl2": {"spin": "quartet", "charges_e": ["Co +0.44"], "dipole_D": 0.0, "symmetry_number": 2}, "CH4": {"spin": "singlet", "reacting_bonds": ["C–H 1.10 Å, order 1.00"], "dipole_D": 0.0, "symmetry_number": 12}, "CoH(CH3)Cl2": {"spin": "doublet", "reacting_bonds": ["Co–C 1.91 Å, order 0.94", "Co–H 1.42 Å, order 0.88"], "charges_e": ["Co +0.24"], "dipole_D": 2.34, "symmetry_number": 1}}, "the_parted_bond_in_the_product": "C–H 2.59 Å, order 0.02", "reaction_enthalpy_at_298_K_kJ_mol": {"ωB97M-V": 238.0, "PW6B95-D3(BJ)": 222.8, "PBE0-D3(BJ)": 214.9, "r²SCAN-D4": 132.2, "CCSD(T)": 169.2, "range": "105.8 kJ/mol, 54% of their mean size", "signs": "agree"}, "of_which_zero_point_kJ_mol": -3.5, "reaction_entropy_at_298_K_J_mol_K": -119.5, "ωB97M-V_reaction_free_energy_at_1_bar_kJ_mol": {"100 °C": 282.3, "200 °C": 293.5, "300 °C": 304.3, "400 °C": 314.7}, "paths": [{"whole_spin": "doublet", "tries": 192, "path": "The lowest found. A lower one may exist.", "stages": [{"saddle_between": "the reactants' complex and the product, by descents in DFT", "imaginary_mode_cm-1": "1191i", "enthalpy_over_the_free_reactants_at_298_K_kJ_mol": {"ωB97M-V": 241.4, "PW6B95-D3(BJ)": 225.2, "PBE0-D3(BJ)": 217.3, "r²SCAN-D4": 136.5, "CCSD(T)": 167.9, "range": "104.9 kJ/mol, 53% of their mean size", "signs": "agree"}, "of_which_zero_point_kJ_mol": -5.3, "entropy_at_298_K_J_mol_K": -123.7, "parting": ["C–H 2.33 Å, order 0.03"], "forming": ["Co–C 1.92 Å, order 0.95", "Co–H 1.41 Å, order 0.88"], "charge_on_the_first_reactants_atoms_e": -0.14, "spin_on_them": 1.24, "structure_Å": "Co 0.00 0.00 0.00; Cl -1.30 -1.16 1.14; Cl 1.67 0.45 -1.16; C -0.61 1.76 0.45; H -0.87 0.04 -1.10; H -0.36 2.42 -0.39; H -0.03 1.98 1.35; H -1.69 1.69 0.64"}]}, {"whole_spin": "quartet", "tries": 192, "path": "The lowest found, which DFT didn't confirm whole, so it has no rate. A lower one may exist.", "stages": [{"no_saddle_in_DFT": "The potential has one between the reactants' complex and the product. DFT converged one from it, but its descents didn't reach those minima.", "electronic_energy_of_the_potentials_saddle_over_the_free_reactants_kJ_mol": {"ωB97M-V": 323.2, "PW6B95-D3(BJ)": 310.4, "PBE0-D3(BJ)": 299.5, "r²SCAN-D4": 240.6, "range": "82.6 kJ/mol, 28% of their mean size", "signs": "agree"}}], "lowest_complexes_found": [{"what": "the reactants' complex", "enthalpy_over_the_free_reactants_at_298_K_kJ_mol": {"ωB97M-V": -6.1, "PW6B95-D3(BJ)": -8.0, "PBE0-D3(BJ)": -10.7, "r²SCAN-D4": -7.9, "range": "4.6 kJ/mol, 56% of their mean size", "signs": "agree"}, "entropy_at_298_K_J_mol_K": -84.3, "parting": ["C–H 1.11 Å, order 0.93"], "forming": ["Co–C 2.63 Å, order 0.17", "Co–H 2.24 Å, order 0.07"], "charge_on_the_first_reactants_atoms_e": -0.13, "spin_on_them": 2.96}]}], "rates": {"whole_spin": "doublet", "°C": [100, 200, 300, 400], "log10_rate_constant_cm3_per_molecule_and_s": {"ωB97M-V": [-46.6, -39.2, -34.4, -31.0], "PW6B95-D3(BJ)": [-44.4, -37.5, -33.0, -29.7], "PBE0-D3(BJ)": [-43.3, -36.6, -32.2, -29.1], "r²SCAN-D4": [-31.8, -27.6, -24.8, -22.8], "CCSD(T)": [-36.6, -31.4, -27.9, -25.4], "range": [14.8, 11.6, 9.6, 8.2]}, "ωB97M-V_log10_chance_per_collision": [-37.3, -30.1, -25.3, -21.9], "ωB97M-V_limited_at_300_°C_by": "a saddle", "ωB97M-V_tunnelling_factor_at_the_highest_saddle": [1.4, 1.2, 1.1, 1.1]}, "doubts": ["A single product has to lose its energy in collisions, so at a reactor's low pressure the rate can be far lower, or the product may fall apart in another way.", "Some of these results are doubtful; see the notes after them."], "notes_on_the_results": {"doubts": ["CoH(CH3)Cl2 mixes spins (⟨S²⟩ is 0.89 in ωB97M-V, for 0.75), so one determinant describes it poorly, and nothing was projected out.", "In ωB97X-D3(BJ) CoH(CH3)Cl2 has a quartet form at least 252 kJ/mol lower, in which a new C–H bond has formed and a ligand has left the Co, so it may not last.", "CCSD(T) is unsure for the doublet saddle, whose T1 diagnostic is 0.048.", "The rate is the doublet path's, which the reactants in their lowest spins can reach only by a change of spin. That crossing wasn't calculated, and can make it far slower."]}, "run_times": ["search over shapes, conformers and spins, with the learned potential OrbMol-v2, 3 runs (3 to 8 atoms): 9 to 41 s each on 4 vCPUs (AMD EPYC, Intel Xeon).", "ωB97X-D3(BJ) relaxations and vibrations, and single points in four functionals, in PySCF, 2 runs (3 to 8 atoms): 1,022 to 1,751 s each on 16 vCPUs (AMD EPYC, Intel Xeon).", "ωB97X-D3(BJ) relaxations and vibrations, and single points in four functionals, in PySCF (5 atoms): 15 s on 4 vCPUs (AMD EPYC).", "search for a reaction's path, with the learned potential OrbMol-v2, 4 runs (8 atoms): 116 to 239 s each on 16 vCPUs (AMD EPYC, Intel Xeon).", "ωB97X-D3(BJ) saddle search and vibrations, and single points in four functionals, in PySCF, 3 runs (8 atoms): 1,162 to 5,572 s each on 8 vCPUs (AMD EPYC, Intel Xeon).", "CCSD(T) in a triple-zeta basis, and MP2 in that and a quadruple-zeta one, in PySCF, 2 runs (8 atoms): 2,201 to 3,243 s each on 16 vCPUs (Intel Xeon).", "ωB97X-D3(BJ) relaxation of a complex, its vibrations, and single points in four functionals, in PySCF (8 atoms): 586 s on 8 vCPUs (AMD EPYC).", "CCSD(T) in a triple-zeta basis, and MP2 in that and a quadruple-zeta one, in PySCF (3 atoms): 379 s on 8 vCPUs (AMD EPYC).", "CCSD(T) in a triple-zeta basis, and MP2 in that and a quadruple-zeta one, in PySCF (5 atoms): 7 s on 4 vCPUs (AMD EPYC)."]}